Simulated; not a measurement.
{"series": "Reactions with SiH4 in the gas: silylation, by its H–SiH3, at a precursor's CH2CHCH2", "what_changes": "the precursor, which may be a fragment of one or the product of its earlier exchanges, and may never have been made", "about": "These values are gathered from the members' own records, and the series may have further members that aren't given here. A pair of members is compared in the methods that have both. The methods disagree on it if two put it in opposite orders, each by more than any stated margin, and it's otherwise too close to tell if one is within that margin. Signs are counted likewise. A percentage is null where the mean size is within the margin. Agreement between methods doesn't show that they're right.", "quantities": [{"quantity": "the reaction's enthalpy at 298 K, in kJ/mol", "methods_and_checks": ["Single points in def2-TZVPD in PySCF, on ωB97X-D3(BJ) structures (or in a few cases ωB97X-V's) that the learned potential OrbMol-v2 proposed, with harmonic thermal terms. Each is one reaction of free molecules in the gas, which was listed by rule, and the pair may react faster in another way. Against measurements on small molecules, ωB97M-V missed three of our five marks. Its reaction enthalpies are off by 7 kJ/mol on average (8%) in 27 cases with no transition metal, which passed, and by 20 (24%) in 14 with one, which missed. Its 16 rates of abstraction are off threefold on average, which passed. Its 12 other rates are off twentyfold, and their changes between like cases by 106%, which missed. The worst are its only two of transition metals: Ti(NMe2)4 with NH3 is ten million times too slow, for no known reason, and Fe(CO)4 with H2, which changes spin, 20,000 times too fast. Its 20 activation energies are off by 7 kJ/mol (42%), which missed. In that order CCSD(T), which lacks that Ti case, is off by 6%, 16%, elevenfold, eightfold and 21%. Four more cases have no calculated rate. Nearly all the rates are of silanes and germanes, and none is of Mo, W, Ru, Rh or Ir, nor of an exchange between centres, a silylation, an addition to an oxo or a transfer of O."], "members": [{"member": "Co(CH2CHCH2)(CO)3 + SiH4 → Co(SiH3)(CO)3 + CH3CHCH2", "note": "Its own record has doubts.", "ωB97M-V": 33.8, "PW6B95-D3(BJ)": 24.0, "PBE0-D3(BJ)": 25.7, "r²SCAN-D4": 53.5}, {"member": "Ir(CH2CHCH2)(CO)3 + SiH4 → Ir(SiH3)(CO)3 + CH3CHCH2", "note": "Its own record has doubts.", "ωB97M-V": -23.8, "PW6B95-D3(BJ)": -33.0, "PBE0-D3(BJ)": -26.3, "r²SCAN-D4": -20.4}, {"member": "Mo(CH2CHCH2)4 + SiH4 → Mo(CH2CHCH2)3(SiH3) + CH3CHCH2", "note": "Its own record has doubts.", "ωB97M-V": 1.5, "PW6B95-D3(BJ)": 6.3, "PBE0-D3(BJ)": -9.0, "r²SCAN-D4": 6.6}, {"member": "Mo(CH2CHCH2)Cp(CO)2 + SiH4 → Mo(SiH3)Cp(CO)2 + CH3CHCH2 (Cp is cyclopentadienyl, C5H5)", "note": "Its own record has doubts.", "ωB97M-V": 39.2, "PW6B95-D3(BJ)": 38.3, "PBE0-D3(BJ)": 39.3, "r²SCAN-D4": 47.1}, {"member": "Ni(CH2CHCH2)2 + SiH4 → Ni(CH2CHCH2)(SiH3) + CH3CHCH2", "note": "Its own record has doubts.", "ωB97M-V": 77.9, "PW6B95-D3(BJ)": 76.7, "PBE0-D3(BJ)": 76.9, "r²SCAN-D4": 84.0}, {"member": "Ni(CH2CHCH2)Cp + SiH4 → Ni(SiH3)Cp + CH3CHCH2 (Cp is cyclopentadienyl, C5H5) (Ni(SiH3)Cp as a triplet)", "note": "Its own record has doubts.", "ωB97M-V": 63.1, "PW6B95-D3(BJ)": 61.4, "PBE0-D3(BJ)": 55.0, "r²SCAN-D4": 99.1}, {"member": "Rh(CH2CHCH2)(CO)2 + SiH4 → Rh(SiH3)(CO)2 + CH3CHCH2", "ωB97M-V": 55.7, "PW6B95-D3(BJ)": 51.1, "PBE0-D3(BJ)": 54.3, "r²SCAN-D4": 66.9}, {"member": "Rh(CH2CHCH2)3 + SiH4 → Rh(CH2CHCH2)2(SiH3) + CH3CHCH2", "note": "Its own record has doubts.", "ωB97M-V": -53.3, "PW6B95-D3(BJ)": -57.1, "PBE0-D3(BJ)": -55.7, "r²SCAN-D4": -41.7}, {"member": "Ru(CH2CHCH2)2(cod) + SiH4 → Ru(CH2CHCH2)(SiH3)(cod) + CH3CHCH2 (cod is 1,5-cyclooctadiene, C8H12)", "note": "Its own record has doubts.", "ωB97M-V": 22.3, "PW6B95-D3(BJ)": 15.7, "PBE0-D3(BJ)": 10.2, "r²SCAN-D4": 15.9}], "agreement": {"margin": 4.0, "all methods": {"on_each_member's_sign": {"agree": 8, "disagree": 1}, "on_each_pair's_order": {"agree": 33, "disagree": 2, "too_close_to_tell": 1}}, "PW6B95-D3(BJ) against ωB97M-V": {"on_each_member's_sign": {"agree": 8, "disagree": 0, "too_close_to_tell": 1}, "on_each_pair's_order": {"agree": 36, "disagree": 0}, "mean_difference": -3.67, "mean_absolute_difference_as_percent_of_the_mean_size": 11.5, "mean_absolute_difference_in_changes_between_members_as_percent_of_their_mean_size": 10.6}, "PBE0-D3(BJ) against ωB97M-V": {"on_each_member's_sign": {"agree": 8, "disagree": 0, "too_close_to_tell": 1}, "on_each_pair's_order": {"agree": 35, "disagree": 0, "too_close_to_tell": 1}, "mean_difference": -5.11, "mean_absolute_difference_as_percent_of_the_mean_size": 12.5, "mean_absolute_difference_in_changes_between_members_as_percent_of_their_mean_size": 10.6}, "r²SCAN-D4 against ωB97M-V": {"on_each_member's_sign": {"agree": 8, "disagree": 0, "too_close_to_tell": 1}, "on_each_pair's_order": {"agree": 34, "disagree": 2}, "mean_difference": 10.5, "mean_absolute_difference_as_percent_of_the_mean_size": 29.0, "mean_absolute_difference_in_changes_between_members_as_percent_of_their_mean_size": 26.0}}}, {"quantity": "the enthalpy of the fastest path's highest saddle over the free reactants at 298 K, in kJ/mol", "methods_and_checks": ["Single points in def2-TZVPD in PySCF, on ωB97X-D3(BJ) structures (or in a few cases ωB97X-V's) that the learned potential OrbMol-v2 proposed, with harmonic thermal terms. Each is one reaction of free molecules in the gas, which was listed by rule, and the pair may react faster in another way. Against measurements on small molecules, ωB97M-V missed three of our five marks. Its reaction enthalpies are off by 7 kJ/mol on average (8%) in 27 cases with no transition metal, which passed, and by 20 (24%) in 14 with one, which missed. Its 16 rates of abstraction are off threefold on average, which passed. Its 12 other rates are off twentyfold, and their changes between like cases by 106%, which missed. The worst are its only two of transition metals: Ti(NMe2)4 with NH3 is ten million times too slow, for no known reason, and Fe(CO)4 with H2, which changes spin, 20,000 times too fast. Its 20 activation energies are off by 7 kJ/mol (42%), which missed. In that order CCSD(T), which lacks that Ti case, is off by 6%, 16%, elevenfold, eightfold and 21%. Four more cases have no calculated rate. Nearly all the rates are of silanes and germanes, and none is of Mo, W, Ru, Rh or Ir, nor of an exchange between centres, a silylation, an addition to an oxo or a transfer of O."], "members": [{"member": "Co(CH2CHCH2)(CO)3 + SiH4 → Co(SiH3)(CO)3 + CH3CHCH2", "note": "Its own record has doubts.", "ωB97M-V": 92.4, "PW6B95-D3(BJ)": 99.8, "PBE0-D3(BJ)": 86.7, "r²SCAN-D4": 89.2}, {"member": "Ir(CH2CHCH2)(CO)3 + SiH4 → Ir(SiH3)(CO)3 + CH3CHCH2", "note": "Its own record has doubts.", "ωB97M-V": 55.1, "PW6B95-D3(BJ)": 63.0, "PBE0-D3(BJ)": 51.5, "r²SCAN-D4": 55.9}, {"member": "Mo(CH2CHCH2)4 + SiH4 → Mo(CH2CHCH2)3(SiH3) + CH3CHCH2", "note": "Its own record has doubts.", "ωB97M-V": 104.8, "PW6B95-D3(BJ)": 101.3, "PBE0-D3(BJ)": 85.8, "r²SCAN-D4": 99.3}, {"member": "Mo(CH2CHCH2)Cp(CO)2 + SiH4 → Mo(SiH3)Cp(CO)2 + CH3CHCH2 (Cp is cyclopentadienyl, C5H5)", "note": "Its own record has doubts.", "ωB97M-V": 117.1, "PW6B95-D3(BJ)": 115.2, "PBE0-D3(BJ)": 102.6, "r²SCAN-D4": 106.7}, {"member": "Ni(CH2CHCH2)2 + SiH4 → Ni(CH2CHCH2)(SiH3) + CH3CHCH2", "note": "Its own record has doubts.", "ωB97M-V": 59.9, "PW6B95-D3(BJ)": 68.7, "PBE0-D3(BJ)": 53.7, "r²SCAN-D4": 34.3}, {"member": "Ni(CH2CHCH2)Cp + SiH4 → Ni(SiH3)Cp + CH3CHCH2 (Cp is cyclopentadienyl, C5H5) (Ni(SiH3)Cp as a triplet)", "note": "Its own record has doubts.", "ωB97M-V": 79.7, "PW6B95-D3(BJ)": 84.8, "PBE0-D3(BJ)": 69.5, "r²SCAN-D4": 60.5}, {"member": "Pt(CH2CHCH2)2 + SiH4 → Pt(CH2CHCH2)(SiH3) + CH3CHCH2", "note": "Its own record has doubts.", "ωB97M-V": 40.6, "PW6B95-D3(BJ)": 47.5, "PBE0-D3(BJ)": 32.8, "r²SCAN-D4": 33.6}, {"member": "Rh(CH2CHCH2)(CO)2 + SiH4 → Rh(SiH3)(CO)2 + CH3CHCH2", "ωB97M-V": 47.6, "PW6B95-D3(BJ)": 58.5, "PBE0-D3(BJ)": 39.6, "r²SCAN-D4": 35.8}, {"member": "Rh(CH2CHCH2)3 + SiH4 → Rh(CH2CHCH2)2(SiH3) + CH3CHCH2", "note": "Its own record has doubts.", "ωB97M-V": 53.9, "PW6B95-D3(BJ)": 57.0, "PBE0-D3(BJ)": 46.3, "r²SCAN-D4": 50.8}, {"member": "Ru(CH2CHCH2)2(cod) + SiH4 → Ru(CH2CHCH2)(SiH3)(cod) + CH3CHCH2 (cod is 1,5-cyclooctadiene, C8H12)", "note": "Its own record has doubts.", "ωB97M-V": 72.7, "PW6B95-D3(BJ)": 74.9, "PBE0-D3(BJ)": 62.4, "r²SCAN-D4": 75.6}], "agreement": {"margin": 4.0, "all methods": {"on_each_member's_sign": {"agree": 10, "disagree": 0}, "on_each_pair's_order": {"agree": 36, "disagree": 3, "too_close_to_tell": 6}}, "PW6B95-D3(BJ) against ωB97M-V": {"on_each_member's_sign": {"agree": 10, "disagree": 0}, "on_each_pair's_order": {"agree": 42, "disagree": 0, "too_close_to_tell": 3}, "mean_difference": 4.69, "mean_absolute_difference_as_percent_of_the_mean_size": 8.0, "mean_absolute_difference_in_changes_between_members_as_percent_of_their_mean_size": 18.1}, "PBE0-D3(BJ) against ωB97M-V": {"on_each_member's_sign": {"agree": 10, "disagree": 0}, "on_each_pair's_order": {"agree": 42, "disagree": 0, "too_close_to_tell": 3}, "mean_difference": -9.29, "mean_absolute_difference_as_percent_of_the_mean_size": 12.8, "mean_absolute_difference_in_changes_between_members_as_percent_of_their_mean_size": 16.7}, "r²SCAN-D4 against ωB97M-V": {"on_each_member's_sign": {"agree": 10, "disagree": 0}, "on_each_pair's_order": {"agree": 38, "disagree": 3, "too_close_to_tell": 4}, "mean_difference": -8.21, "mean_absolute_difference_as_percent_of_the_mean_size": 12.4, "mean_absolute_difference_in_changes_between_members_as_percent_of_their_mean_size": 33.9}}}]}